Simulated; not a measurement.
{"material": "amorphous Si₄₉La₄₂Ti₉ oxynitride with 36% N", "family": "silicate, aluminate and oxynitride glasses", "design": {"Al": 0, "Mg": 0, "Sr": 0, "La": 42, "Y": 0, "Sc": 0, "Ta": 0, "Ti": 9, "nitrogen": 36}, "nominal_atomic_percent": {"Si": 19.47, "La": 16.69, "Ti": 3.58, "O": 38.57, "N": 21.7}, "method": "One small cell of this glass, which a learned potential quenched from the melt. r²SCAN in the DFT code relaxed the atoms without spin, in a cell whose volume the potential had set, and HSE06 was run on the result. A gap lies between a cell's highest filled and lowest empty levels at Γ, so tail and defect states count. The formation energy is from the elements' crystals and O₂ and N₂ molecules, with no correction. The quench is many orders of magnitude faster than any real melt's, and the glass has no hydrogen or pores, so a deposited film may be denser or lighter. This composition may crystallise, unmix or lose nitrogen when it is really melted.", "check_against_measurements": "None of these values has been checked against measurements.", "atoms_in_the_cell": {"La": 13, "N": 17, "O": 30, "Si": 15, "Ti": 3}, "shows_crystalline_order": false, "formation_energy_ev_per_atom": -2.595, "r2scan_gap_ev": 2.253, "hse06_gap_ev": 3.354, "relaxation": {"converged": true, "steps": 7, "energy_change_ev": -0.215, "largest_force_left_ev_per_angstrom": 0.046}, "structure_from_the_learned_potential": {"cubic_cell_side_angstrom": 10.344, "positions_angstrom": {"La": [[8.476, 3.115, 2.971], [6.428, 6.709, 2.519], [8.804, 9.216, 4.531], [1.991, 0.679, 9.079], [8.48, 0.53, 8.167], [1.433, 4.157, 0.95], [4.732, 2.988, 2.611], [7.252, 4.362, 9.796], [5.164, 9.584, 7.279], [1.832, 3.084, 5.565], [9.817, 7.547, 0.533], [1.233, 6.664, 7.36], [3.699, 9.236, 1.477]], "N": [[5.447, 0.626, 1.402], [0.58, 4.299, 7.142], [6.559, 1.636, 3.731], [6.665, 9.457, 9.484], [2.942, 0.024, 6.147], [6.745, 6.86, 8.269], [5.758, 1.887, 6.667], [8.837, 6.127, 6.437], [4.902, 7.335, 0.228], [2.736, 5.492, 9.495], [2.529, 6.156, 5.211], [3.119, 8.661, 3.726], [4.06, 3.805, 5.506], [5.171, 4.556, 8.126], [0.883, 8.428, 5.478], [7.61, 7.001, 0.521], [4.023, 7.302, 7.918]], "O": [[9.923, 4.964, 9.726], [7.656, 3.422, 5.307], [3.528, 0.855, 3.551], [2.308, 8.165, 9.932], [10.07, 4.22, 4.611], [7.9, 8.768, 6.729], [8.099, 0.888, 1.766], [0.822, 2.718, 9.45], [0.848, 0.745, 4.561], [6.796, 1.809, 9.59], [0.48, 0.286, 7.192], [8.778, 3.281, 8.078], [4.353, 0.404, 9.331], [9.496, 7.696, 8.527], [6.941, 9.194, 2.964], [3.933, 3.438, 0.265], [9.865, 5.04, 2.085], [0.013, 1.801, 1.963], [9.975, 9.44, 2.213], [5.274, 9.652, 5.062], [2.178, 3.0, 2.971], [4.613, 5.393, 3.423], [8.561, 6.921, 3.583], [2.161, 0.602, 1.189], [3.359, 2.931, 7.989], [6.856, 4.175, 1.741], [1.085, 6.981, 3.098], [5.325, 6.182, 5.86], [8.151, 0.888, 5.784], [9.9, 0.101, 10.131]], "Si": [[9.63, 0.422, 1.352], [10.279, 3.806, 8.62], [1.294, 10.059, 5.871], [4.08, 5.444, 4.98], [6.466, 7.759, 9.845], [5.855, 0.554, 10.08], [8.256, 7.351, 7.478], [4.746, 3.199, 6.949], [6.907, 1.898, 5.414], [3.758, 4.156, 9.15], [3.515, 7.063, 9.541], [5.293, 6.238, 7.511], [1.998, 7.591, 4.38], [3.746, 9.954, 4.656], [6.672, 0.396, 2.54]], "Ti": [[9.073, 4.368, 6.28], [10.027, 5.906, 3.664], [1.731, 1.231, 2.847]]}}, "structure_relaxed_by_dft": {"cubic_cell_side_angstrom": 10.344, "positions_angstrom": {"La": [[8.485, 3.105, 3.016], [6.439, 6.702, 2.546], [8.818, 9.231, 4.54], [2.055, 0.704, 9.045], [8.435, 0.556, 8.176], [1.43, 4.141, 0.919], [4.741, 2.965, 2.59], [7.264, 4.435, 9.801], [5.197, 9.495, 7.262], [1.843, 3.106, 5.568], [9.781, 7.653, 0.51], [1.276, 6.668, 7.365], [3.699, 9.204, 1.485]], "N": [[5.443, 0.613, 1.408], [0.584, 4.32, 7.149], [6.559, 1.659, 3.727], [6.684, 9.461, 9.498], [2.947, 10.311, 6.167], [6.686, 6.904, 8.264], [5.825, 1.88, 6.709], [8.802, 6.109, 6.509], [4.886, 7.344, 0.226], [2.72, 5.449, 9.496], [2.517, 6.127, 5.189], [3.178, 8.637, 3.748], [4.085, 3.79, 5.513], [5.151, 4.549, 8.124], [0.88, 8.416, 5.432], [7.599, 6.966, 0.513], [3.948, 7.263, 7.907]], "O": [[9.905, 4.926, 9.742], [7.654, 3.427, 5.318], [3.494, 0.89, 3.605], [2.271, 8.108, 9.94], [10.08, 4.285, 4.598], [7.862, 8.768, 6.716], [8.093, 0.932, 1.763], [0.839, 2.718, 9.418], [0.881, 0.749, 4.567], [6.772, 1.814, 9.609], [0.478, 0.259, 7.193], [8.784, 3.269, 8.073], [4.35, 0.342, 9.34], [9.445, 7.736, 8.536], [6.97, 9.202, 2.948], [3.89, 3.394, 0.251], [9.877, 5.056, 2.081], [0.017, 1.841, 1.943], [9.967, 9.5, 2.226], [5.304, 9.71, 5.049], [2.165, 3.006, 2.957], [4.607, 5.378, 3.413], [8.608, 6.922, 3.609], [2.154, 0.586, 1.197], [3.383, 2.875, 7.986], [6.833, 4.195, 1.76], [1.135, 7.0, 3.042], [5.305, 6.178, 5.86], [8.188, 0.899, 5.742], [9.875, 0.125, 10.141]], "Si": [[9.621, 0.468, 1.354], [10.269, 3.802, 8.607], [1.302, 10.04, 5.878], [4.083, 5.424, 4.969], [6.45, 7.77, 9.859], [5.848, 0.546, 10.087], [8.214, 7.372, 7.497], [4.785, 3.171, 6.951], [6.922, 1.901, 5.416], [3.746, 4.119, 9.14], [3.493, 7.036, 9.549], [5.246, 6.229, 7.507], [2.02, 7.583, 4.368], [3.766, 9.963, 4.671], [6.677, 0.406, 2.54]], "Ti": [[9.082, 4.386, 6.27], [10.091, 5.925, 3.617], [1.725, 1.233, 2.85]]}}, "run_times": ["a learned potential's quench at 7 K/ps in LAMMPS, 4 melts to a run, 4 runs (398 to 400 atoms): 3,505 to 3,554 s each on 4 vCPUs (AMD EPYC).", "a learned potential's quench of 6 small cells in LAMMPS (78 atoms): 197 s on 4 vCPUs (AMD EPYC).", "r²SCAN relaxation, 6 runs (78 atoms): 33 to 71 s each on 16 vCPUs (AMD EPYC, Intel Xeon).", "r²SCAN single point, 6 runs (78 atoms): 9 to 15 s each on 16 vCPUs (AMD EPYC, Intel Xeon).", "HSE06 single point, 6 runs (78 atoms): 15 to 36 s each on 16 vCPUs (AMD EPYC, Intel Xeon)."]}